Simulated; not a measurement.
{"series": "Interstitials at the intrinsic stacking fault on (1 1 1) in zinc-blende GaSb", "what_changes": "the guest", "about": "These values are gathered from the members' own records, and the series may have further members that aren't given here. A pair of members is compared in the methods that have both. The methods disagree on it if two put it in opposite orders, each by more than any stated margin, and it's otherwise too close to tell if one is within that margin. Signs are counted likewise. A percentage is null where the mean size is within the margin. Agreement between methods doesn't show that they're right.", "quantities": [{"quantity": "the segregation energy on the lowest site found in the fault's own layers, in eV", "methods_and_checks": [{"for": ["interstitial H, at a charge of +1", "interstitial Li, at a charge of +1", "interstitial Na, at a charge of +1", "interstitial Cu, at a charge of +1"], "about": "Each energy is against a site far from the fault, and is negative where the fault binds the guest. The fault is polar: in r²SCAN an electron's potential energy steps by −0.018 eV across it, as the height rises towards the cation face. So a positive guest lies 0.018 eV higher anywhere above the fault, until free carriers screen the step. Its energies are shifted to count from the crystal on the other side, with the repeated cell's own field taken out. Every method takes r²SCAN's step, so they agree more than they otherwise would. r²SCAN relaxed a member in the DFT code, with plane waves and PAW, and any other functional is a single point on that structure, scaled to its own volume but for HSE06 and TASK. No segregation energy has been checked against a measurement."}, {"for": ["interstitial He, neutral"], "about": "Each energy is against a site far from the fault, and is negative where the fault binds the guest. r²SCAN relaxed a member in the DFT code, with plane waves and PAW, and any other functional is a single point on that structure, scaled to its own volume but for HSE06 and TASK. No segregation energy has been checked against a measurement."}], "members": [{"member": "interstitial H, at a charge of +1", "r2SCAN": -0.04, "HSE06": -0.035, "PBEsol": -0.042}, {"member": "interstitial He, neutral", "r2SCAN": -0.135, "HSE06": -0.13, "PBEsol": -0.121}, {"member": "interstitial Li, at a charge of +1", "r2SCAN": -0.003, "HSE06": 0.003, "PBEsol": -0.009}, {"member": "interstitial Na, at a charge of +1", "r2SCAN": -0.241, "HSE06": -0.241, "PBEsol": -0.243}, {"member": "interstitial Cu, at a charge of +1", "r2SCAN": -0.094, "HSE06": -0.066, "PBEsol": -0.092}], "agreement": {"margin": 0.01, "all methods": {"on_each_member's_sign": {"agree": 4, "disagree": 0, "too_close_to_tell": 1}, "on_each_pair's_order": {"agree": 10, "disagree": 0}}, "HSE06 against r2SCAN": {"on_each_member's_sign": {"agree": 4, "disagree": 0, "too_close_to_tell": 1}, "on_each_pair's_order": {"agree": 10, "disagree": 0}, "mean_difference": 0.0088, "mean_absolute_difference_as_percent_of_the_mean_size": 8.6, "mean_absolute_difference_in_changes_between_members_as_percent_of_their_mean_size": 10.0}, "PBEsol against r2SCAN": {"on_each_member's_sign": {"agree": 4, "disagree": 0, "too_close_to_tell": 1}, "on_each_pair's_order": {"agree": 10, "disagree": 0}, "mean_difference": 0.0012, "mean_absolute_difference_as_percent_of_the_mean_size": 5.1, "mean_absolute_difference_in_changes_between_members_as_percent_of_their_mean_size": 7.7}}}]}